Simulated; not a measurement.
{"material": "P-43m Cu₃NbSe₄(110) on Cmce BaB₂Se₆(001)", "family": "junctions of semiconductors and insulators", "design": {"substrate": "BaB2Se6", "film": "Cu3NbSe4", "fit": 1}, "method": "One abrupt interface between two stoichiometric slabs in vacuum, at 0 K, with the film strained to the substrate. Indices are on the axes of each space group's standard setting. Each crystal was relaxed beforehand in r²SCAN+rVV10 in VASP. The learned potential PET-MAD ranked its faces and endings, and with D3 chose the arrangement, and but for magnetic metals and some other magnets set the film's thinning and inner displacements and each slab's far face, which DFT holds as they are. r²SCAN+rVV10 in our DFT code (PAW, 480 eV, dipole correction) relaxed up to 6 Å on each side of the interface, and the same atoms of each slab alone, for up to three pairs of endings. The values are those of the pair with the highest work of separation less the cost of its two cuts, which is the potential's less what the bare slabs gain in DFT. Band edges are those of the unstrained bulk crystals in HSE06, plus any spin–orbit shift from r²SCAN in VASP, lined up by the atoms' potentials in each slab's middle, and followed to the interface along any field there.", "check_against_measurements": {"summary": "The valence offsets were compared with published measurements on 103 pairs, whatever face was measured, and the conduction offsets on 40, many of them derived from measured gaps. They were 0.91 and 0.93 eV off (root mean square). Half of the valence offsets were within 0.38 eV, but 19 missed by over 1 eV, and the worst by 3.9 eV. Sorted afterwards, those with a face that is said to be made neutral by a partly filled plane, or with a warning of a field, did no better than predicting no change, and those with a gap of over 6 eV were about 1.2 eV off. The work and the dipole are unchecked. About a fifth of the library was added after this comparison: most of its magnets, ordered alloys and semimetals, every crystal of over 24 atoms, and those with Pr, Nd or a noble gas.", "properties": {"valence offset": {"bar": "missed, with a mean error in a change of 0.92 eV, against a bar of 0.35 and 1.76 for predicting no change", "least_change_taken_as_resolved": "0.95 eV"}, "conduction offset": {"bar": "missed, with a mean error in a change of 0.70 eV, against a bar of 0.35 and 1.42 for predicting no change", "least_change_taken_as_resolved": "0.95 eV"}}}, "warnings": ["Nothing tests how far the two crystals would react in time, or whether this interface could be grown. Other faces, endings or oxygen contents can give very different values."], "caution": "Some of these results are doubtful; see the notes after them.", "substrate": {"formula": "BaB2Se6", "space_group": "Cmce", "lattice_lengths_A": [11.283, 7.697, 10.299], "face": "(001)", "cells_in_the_ending": 1, "outer_planes_before_relaxing": "Se, Se₂ at 0.5 Å, BaB₂ at 1.4 Å, Se₂ at 2.4 Å", "on_the_relaxed_bare_face": "each element's outermost atom lies at a depth of 0.0 Å for Se, 1.4 Å for B and 1.7 Å for Ba", "hse06_gap_eV": 2.59, "r2scan_rvv10_gap_without_spin_orbit_coupling_eV": 1.95, "spin_orbit_coupling_included": true, "bare_ionisation_energy_eV": 6.03, "bare_electron_affinity_eV": 3.44}, "film": {"formula": "Cu3NbSe4", "space_group": "P-43m", "lattice_lengths_A": [5.622, 5.622, 5.622], "face": "(110)", "cells_in_the_ending": 1, "outer_planes_before_relaxing": "CuSe, CuNbSe₂ at 2.0 Å (the cut goes through a plane of Cu₂Se₂, and leaves it partly filled, with CuSe)", "on_the_relaxed_bare_face": "each element's outermost atom lies at a depth of 0.0 Å for Se, 0.4 Å for Cu and 2.0 Å for Nb", "note": "The lattice lengths are the unstrained crystal's, and the bare levels the strained film's.", "hse06_gap_eV": 2.15, "r2scan_rvv10_gap_without_spin_orbit_coupling_eV": 1.51, "spin_orbit_coupling_included": true, "bare_ionisation_energy_eV": 5.94, "bare_electron_affinity_eV": 3.79}, "fit": "2 cells of Cu₃NbSe₄(110) on 2 of BaB₂Se₆(001), with [1-10] along [010], in 86.8 Å² and 168 atoms; the film is strained by +0.4% and −3.2% in the plane and +1.5% along its normal", "values": {"valence_offset_eV": 0.14, "conduction_offset_eV": -0.3, "work_of_separation_J_per_m2": 0.41, "shortest_distance_across_A": 2.33, "interface_dipole_eV": 0.05, "alignment": "between types I and II, as the two valence edges are nearly level"}, "standard_errors": {}, "definitions": {"valence_offset_eV": "The film's valence edge less the substrate's.", "conduction_offset_eV": "The film's conduction edge less the substrate's.", "work_of_separation_J_per_m2": "The energy to part the interface into two relaxed slabs, with the film still strained.", "shortest_distance_across_A": "The shortest distance between an atom of the substrate and one of the film.", "interface_dipole_eV": "How far joining raises the film's levels against the substrate's, from where a common vacuum level puts them."}, "search": ["the learned potential PET-MAD, with D3's dispersion, relaxed 32 placings, and has a work of separation of 0.43 J/m² for this one", "BaB₂Se₆ ends, before relaxing and in one cell of its face, in Se, Se₂ at 0.5 Å, BaB₂ at 1.4 Å, Se₂ at 2.4 Å", "Cu₃NbSe₄ ends, before relaxing and in one cell of its face, in CuSe, CuNbSe₂ at 2.0 Å (the cut goes through a plane of Cu₂Se₂, and leaves it partly filled, with CuSe)"], "other_endings": [], "bonding": "shortest distance across 2.33 Å (Cu–Se, the film's atom first); contacts within 1.17 times their covalent radii and 0.7 Å of both atoms' shortest: Cu–Se 2.3 per nm² at 2.33–2.84 Å, Se–Ba 2.3 per nm² at 3.45–3.51 Å", "structure": {"cell_A": [[-4.338, 6.359, 0.0], [-9.321, -6.359, 0.0], [0.0, 0.0, 57.6]], "symbols": "Se Se Se Ba B B Se Se Se Se Se Se Ba B B Se Se Se Se Se Se Ba B B Se Se Se Se Se Se Ba B B Se Se Se Se Se Se Ba B B Se Se Se Se Se Se Ba B B Se Se Se Se Se Se Ba B B Se Se Se Se Se Se Ba B B Se Se Se Se Cu Cu Nb Se Se Se Cu Cu Se Cu Nb Se Se Se Cu Cu Se Cu Nb Se Se Se Cu Cu Se Cu Nb Se Se Se Cu Cu Se Cu Nb Se Se Se Cu Cu Se Cu Nb Se Se Cu Se Se Cu Cu Nb Se Se Se Cu Cu Se Cu Nb Se Se Se Cu Cu Se Cu Nb Se Se Se Cu Cu Se Cu Nb Se Se Se Cu Cu Se Cu Nb Se Se Se Cu Cu Se Cu Nb Se Se Cu Se", "substrate_atoms": 72, "positions_from_the_learned_potential_A": [[-2.69, 3.94, 6.77], [-3.11, 0.76, 7.14], [-8.9, -3.19, 7.13], [-6.85, 0.02, 8.51], [-10.48, -2.41, 8.14], [-3.26, 2.52, 8.14], [-10.21, -0.62, 9.06], [-5.03, 2.91, 9.06], [-1.85, 2.71, 9.67], [-13.22, -0.64, 11.9], [-5.68, 2.51, 12.36], [-9.58, -0.15, 12.36], [-2.17, 3.18, 13.34], [-7.89, -0.72, 13.34], [-5.77, 0.72, 13.34], [-7.98, -2.51, 14.31], [-4.08, 0.15, 14.31], [-0.44, 0.64, 14.77], [-2.61, 3.82, 17.05], [-3.32, 0.67, 17.51], [-8.74, -3.02, 17.51], [-6.83, 0.0, 18.48], [-10.43, -2.46, 18.48], [-3.23, 2.46, 18.48], [-10.34, -0.67, 19.46], [-4.92, 3.02, 19.46], [-1.73, 2.54, 19.92], [-3.95, 5.78, 22.2], [-5.67, 2.52, 22.7], [-9.58, -0.13, 22.65], [-11.52, -3.07, 23.51], [-7.89, -0.7, 23.62], [-5.77, 0.72, 23.66], [-7.97, -2.46, 24.62], [-4.12, 0.13, 24.68], [-9.78, -5.63, 25.06], [-5.19, -2.42, 6.77], [-9.94, 0.76, 7.14], [-6.4, 3.17, 7.13], [-0.02, 0.02, 8.51], [-3.65, -2.41, 8.14], [-5.75, -3.84, 8.14], [-3.38, -0.62, 9.06], [-7.52, -3.45, 9.06], [-8.68, 2.71, 9.67], [-6.39, -0.64, 11.9], [-8.17, -3.85, 12.36], [-2.75, -0.15, 12.36], [-4.66, -3.18, 13.34], [-1.06, -0.72, 13.34], [-8.26, -5.64, 13.34], [-5.49, 3.85, 14.31], [-10.91, 0.15, 14.31], [-7.27, 0.64, 14.77], [-5.1, -2.54, 17.05], [-10.15, 0.67, 17.51], [-6.25, 3.33, 17.51], [0.0, 0.0, 18.48], [-3.6, -2.46, 18.48], [-10.06, 2.46, 18.48], [-3.51, -0.67, 19.46], [-7.41, -3.33, 19.46], [-8.56, 2.54, 19.92], [-6.39, -0.6, 22.17], [-8.24, -3.77, 22.66], [-2.75, -0.1, 22.75], [-8.97, 3.18, 23.65], [-1.07, -0.72, 23.68], [-8.27, -5.55, 23.6], [-5.51, 3.86, 24.66], [-10.91, 0.29, 24.59], [-7.27, 0.61, 25.06], [-5.7, -1.45, 50.83], [-5.74, 0.81, 50.32], [-2.05, 0.81, 48.83], [-4.34, -0.82, 48.85], [-4.32, 1.69, 48.7], [-6.41, 4.74, 48.83], [-7.7, 1.56, 46.77], [-7.51, 4.0, 46.81], [-5.42, 0.75, 46.76], [-5.49, -1.65, 46.85], [-4.19, 3.95, 44.78], [-6.52, 2.36, 44.77], [-6.46, 4.81, 44.77], [-4.23, 1.52, 44.77], [-5.52, -1.62, 42.74], [-5.39, 0.8, 42.75], [-7.56, 3.98, 42.76], [-7.68, 1.56, 42.77], [-2.02, 0.77, 40.74], [-4.35, -0.82, 40.74], [-4.29, 1.63, 40.74], [-6.4, 4.7, 40.74], [-7.69, 1.56, 38.7], [-7.56, 3.98, 38.72], [-5.39, 0.8, 38.72], [-5.52, -1.62, 38.74], [-4.19, 3.95, 36.7], [-6.52, 2.36, 36.7], [-6.46, 4.81, 36.7], [-4.23, 1.52, 36.7], [-5.52, -1.62, 34.67], [-5.39, 0.8, 34.68], [-7.56, 3.98, 34.69], [-7.68, 1.56, 34.7], [-2.02, 0.77, 32.67], [-4.35, -0.82, 32.66], [-4.29, 1.63, 32.66], [-6.4, 4.7, 32.67], [-7.81, 1.64, 30.62], [-7.51, 4.0, 30.71], [-5.51, 0.85, 30.61], [-5.54, -1.61, 30.66], [-4.06, 3.36, 28.8], [-6.82, 2.5, 28.55], [-6.08, 4.8, 28.91], [-4.78, 1.08, 28.27], [-4.16, -1.4, 28.44], [-8.8, 2.94, 27.13], [-10.36, -4.63, 50.83], [-10.4, -2.37, 50.32], [-6.71, -2.37, 48.83], [-9.0, -4.0, 48.85], [-8.98, -1.49, 48.7], [-11.07, 1.56, 48.83], [-12.36, -1.62, 46.77], [-12.17, 0.82, 46.81], [-10.08, -2.43, 46.76], [-10.15, -4.83, 46.85], [-8.85, 0.77, 44.78], [-11.18, -0.82, 44.77], [-11.12, 1.63, 44.77], [-8.89, -1.66, 44.77], [-10.18, -4.8, 42.74], [-10.05, -2.38, 42.75], [-12.22, 0.8, 42.76], [-12.34, -1.62, 42.77], [-6.68, -2.41, 40.74], [-9.01, -4.0, 40.74], [-8.95, -1.55, 40.74], [-11.06, 1.52, 40.74], [-12.35, -1.62, 38.7], [-12.22, 0.8, 38.72], [-10.05, -2.38, 38.72], [-10.18, -4.8, 38.74], [-8.85, 0.77, 36.7], [-11.18, -0.82, 36.7], [-11.12, 1.63, 36.7], [-8.89, -1.66, 36.7], [-10.18, -4.8, 34.67], [-10.05, -2.38, 34.68], [-12.22, 0.8, 34.69], [-12.34, -1.62, 34.7], [-6.68, -2.41, 32.67], [-9.01, -4.0, 32.66], [-8.95, -1.55, 32.66], [-11.06, 1.52, 32.67], [-12.26, -1.85, 30.71], [-12.32, 0.58, 30.68], [-9.88, -2.35, 30.63], [-10.18, -4.8, 30.67], [-9.31, 1.07, 28.63], [-11.17, -1.11, 28.64], [-11.73, 1.27, 28.38], [-8.78, -1.33, 28.72], [-12.71, -0.18, 26.7], [-2.75, 3.89, 26.84]], "relaxed_positions_A": [[-2.69, 3.94, 6.77], [-3.11, 0.76, 7.14], [-8.9, -3.19, 7.13], [-6.85, 0.02, 8.51], [-10.48, -2.41, 8.14], [-3.26, 2.52, 8.14], [-10.21, -0.62, 9.06], [-5.03, 2.91, 9.06], [-1.85, 2.71, 9.67], [-13.22, -0.64, 11.9], [-5.68, 2.51, 12.36], [-9.58, -0.15, 12.36], [-2.17, 3.18, 13.34], [-7.89, -0.72, 13.34], [-5.77, 0.72, 13.34], [-7.98, -2.51, 14.31], [-4.08, 0.15, 14.31], [-0.44, 0.64, 14.77], [-2.61, 3.82, 17.05], [-3.32, 0.67, 17.51], [-8.74, -3.02, 17.51], [-6.83, 0.0, 18.48], [-10.43, -2.46, 18.48], [-3.23, 2.46, 18.48], [-10.34, -0.67, 19.46], [-4.92, 3.02, 19.46], [-1.73, 2.54, 19.92], [-3.93, 5.77, 22.19], [-5.65, 2.53, 22.68], [-9.57, -0.14, 22.62], [-11.5, -3.07, 23.51], [-7.87, -0.7, 23.61], [-5.76, 0.73, 23.64], [-7.96, -2.46, 24.62], [-4.1, 0.15, 24.67], [-9.77, -5.61, 25.03], [-5.19, -2.42, 6.77], [-9.94, 0.76, 7.14], [-6.4, 3.17, 7.13], [-0.02, 0.02, 8.51], [-3.65, -2.41, 8.14], [-5.75, -3.84, 8.14], [-3.38, -0.62, 9.06], [-7.52, -3.45, 9.06], [-8.68, 2.71, 9.67], [-6.39, -0.64, 11.9], [-8.17, -3.85, 12.36], [-2.75, -0.15, 12.36], [-4.66, -3.18, 13.34], [-1.06, -0.72, 13.34], [-8.26, -5.64, 13.34], [-5.49, 3.85, 14.31], [-10.91, 0.15, 14.31], [-7.27, 0.64, 14.77], [-5.1, -2.54, 17.05], [-10.15, 0.67, 17.51], [-6.25, 3.33, 17.51], [0.0, 0.0, 18.48], [-3.6, -2.46, 18.48], [-10.06, 2.46, 18.48], [-3.51, -0.67, 19.46], [-7.41, -3.33, 19.46], [-8.56, 2.54, 19.92], [-6.36, -0.62, 22.17], [-8.19, -3.76, 22.65], [-2.75, -0.1, 22.73], [-8.98, 3.19, 23.61], [-1.06, -0.72, 23.66], [-8.26, -5.55, 23.57], [-5.51, 3.86, 24.64], [-10.9, 0.27, 24.58], [-7.27, 0.65, 25.02], [-5.71, -1.47, 50.84], [-5.75, 0.78, 50.33], [-2.05, 0.79, 48.84], [-4.35, -0.85, 48.86], [-4.33, 1.66, 48.71], [-6.41, 4.72, 48.84], [-7.7, 1.54, 46.78], [-7.52, 3.98, 46.83], [-5.42, 0.73, 46.77], [-5.49, -1.67, 46.86], [-4.19, 3.93, 44.79], [-6.53, 2.34, 44.79], [-6.46, 4.78, 44.79], [-4.23, 1.49, 44.79], [-5.52, -1.64, 42.75], [-5.4, 0.78, 42.76], [-7.57, 3.95, 42.77], [-7.69, 1.54, 42.78], [-2.02, 0.75, 40.75], [-4.36, -0.84, 40.75], [-4.29, 1.6, 40.75], [-6.4, 4.67, 40.75], [-7.69, 1.54, 38.71], [-7.56, 3.95, 38.73], [-5.4, 0.78, 38.74], [-5.52, -1.64, 38.75], [-4.19, 3.93, 36.72], [-6.53, 2.34, 36.71], [-6.46, 4.78, 36.71], [-4.23, 1.49, 36.71], [-5.52, -1.64, 34.68], [-5.4, 0.78, 34.69], [-7.57, 3.95, 34.7], [-7.69, 1.54, 34.71], [-2.02, 0.75, 32.68], [-4.36, -0.84, 32.68], [-4.29, 1.6, 32.68], [-6.4, 4.67, 32.68], [-7.83, 1.64, 30.64], [-7.47, 3.99, 30.7], [-5.57, 0.8, 30.63], [-5.55, -1.62, 30.68], [-4.07, 3.39, 28.8], [-6.85, 2.47, 28.56], [-6.11, 4.81, 28.9], [-4.77, 1.11, 28.32], [-4.17, -1.42, 28.44], [-8.8, 2.93, 27.11], [-10.37, -4.65, 50.84], [-10.41, -2.4, 50.33], [-6.71, -2.39, 48.84], [-9.01, -4.02, 48.86], [-8.99, -1.52, 48.71], [-11.07, 1.54, 48.84], [-12.36, -1.64, 46.78], [-12.18, 0.8, 46.83], [-10.08, -2.45, 46.77], [-10.15, -4.85, 46.86], [-8.85, 0.75, 44.79], [-11.19, -0.84, 44.79], [-11.12, 1.6, 44.79], [-8.89, -1.69, 44.79], [-10.18, -4.82, 42.75], [-10.06, -2.4, 42.76], [-12.23, 0.78, 42.77], [-12.35, -1.64, 42.78], [-6.68, -2.43, 40.75], [-9.02, -4.02, 40.75], [-8.96, -1.58, 40.75], [-11.06, 1.49, 40.75], [-12.35, -1.64, 38.71], [-12.23, 0.78, 38.73], [-10.06, -2.4, 38.74], [-10.18, -4.82, 38.75], [-8.85, 0.75, 36.72], [-11.19, -0.84, 36.71], [-11.12, 1.6, 36.71], [-8.89, -1.69, 36.71], [-10.18, -4.82, 34.68], [-10.06, -2.4, 34.69], [-12.23, 0.78, 34.7], [-12.35, -1.64, 34.71], [-6.68, -2.43, 32.68], [-9.02, -4.02, 32.68], [-8.96, -1.58, 32.68], [-11.06, 1.49, 32.68], [-12.27, -1.86, 30.73], [-12.34, 0.57, 30.69], [-9.89, -2.36, 30.65], [-10.19, -4.82, 30.69], [-9.31, 1.04, 28.55], [-11.19, -1.1, 28.66], [-11.73, 1.28, 28.4], [-8.79, -1.36, 28.71], [-12.74, -0.1, 26.71], [-2.81, 3.97, 26.83]], "largest_force_eV_per_A": 0.014}, "notes_on_the_results": {"warnings": ["Cu₃NbSe₄'s bare levels, and so the dipole, are those of its partly filled plane, and may be far from a real surface's. So may the line-up, where the crystals hardly bond.", "The joined cell has rearranged, moving an atom of Cu in Cu₃NbSe₄ by 2.3 Å, and another search could end elsewhere.", "Alone, the slab of Cu₃NbSe₄ has rearranged, moving an atom of Cu by 2.9 Å. Its bare levels are that slab's, and the work is measured against it."]}, "run_times": ["structure search with the learned potential PET-MAD and D3 (168 atoms): 275 s on 16 vCPUs (AMD EPYC).", "r²SCAN+rVV10 potentials and edges of a bulk crystal in our DFT code, 2 runs (8 to 18 atoms): 6 to 7 s each on 16 vCPUs (AMD EPYC).", "HSE06 band edges of a bulk crystal in our DFT code, 2 runs (8 to 18 atoms): 23 s each on 16 vCPUs (AMD EPYC, Intel Xeon).", "r²SCAN+rVV10 relaxation of a slab in our DFT code, 3 runs (72 to 168 atoms): 80 to 671 s each on 16 vCPUs (Intel Xeon).", "r²SCAN+rVV10 single point of a slab in our DFT code, 3 runs (72 to 168 atoms): 41 to 286 s each on 16 vCPUs (AMD EPYC, Intel Xeon)."]}